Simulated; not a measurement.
{"formula": "SrPt3P", "space_group": "P4mm", "property": "orbital make-up of the electronic states", "method": {"name": "r²SCAN, with Löwdin's projections of the states", "program": "our DFT code", "known_error": "In our tests on 61 crystals, our DFT code and VASP agreed within 0.05 eV on a centre and 1 point on a share nine times in ten, but another choice of orbitals often changes a share by 10 to 60% of itself, and typically moves a centre by 0.1 eV, or by 0.3 for an early metal's d and 0.7 for a metal's p."}, "notes": ["Our DFT code projects the states on free atoms' orbitals, made orthogonal by Löwdin's method, and our own script averages over energy, so counts and shares are approximate.", "A shell's centre is the mean energy of the middle 80% of its filled states, over all its element's atoms, and its marks are the means around their 10% and 90% points. Its count includes its share of the bonds, so a formally empty shell has one too.", "Energies are from the Fermi level, and states are counted down to −12 eV, or −17 for P 3p. A shell may have gaps between its marks, so its centre is a mean and needn't be a level. Weight in a distant band can pull a mark far out, and the centre too.", "Densities of states are of both spins, and are converged to about 5%, except beside narrow peaks and in dips. Those at the Fermi level are averaged over about 0.1 eV, so beside a steep edge they take in its tail.", "The rest of the states lies in shells that aren't named, such as most elements' outer s, or in no orbital, as between the atoms. Most metals' empty p shells aren't projected on, so their neighbours' counts and shares take in part of that weight.", "The empty d shell of Sr is projected on for the shares, and not for the counts.", "The d shell of Sr is wide enough to take in part of the neighbours' states, so its weight at the Fermi level can be too high.", "These states are calculated without spin–orbit coupling, which would split Pt 5d."], "structure": {"cell": {"a": 4.131, "c": 5.375}, "sites": [["Sr", "1a", 0, 0, 0], ["Pt", "1b", 0.5, 0.5, 0.1412], ["Pt", "2c", 0.5, 0, 0.5043], ["P", "1b", 0.5, 0.5, 0.7231]], "relaxed_in": "r²SCAN", "starting_structure": "a guess, made by putting other elements into another crystal's structure, and relaxing or resizing it with learned potentials"}, "values": {"filled_shells": {"Pt 5d": {"electrons_per_atom": 9.0, "centre_eV": -3.6, "lower_mark_eV": -5.9, "upper_mark_eV": -1.9}, "P 3p": {"electrons_per_atom": 3.6, "centre_eV": -5.64, "lower_mark_eV": -7.7, "upper_mark_eV": -1.4}}, "states_at_the_fermi_level_per_eV_per_atom": 0.63, "mean_states_per_eV_per_atom_in_ranges_from_the_fermi_level": {"−1.5 to 0 eV": 0.34, "−0.3 to 0 eV": 0.47, "0 to 0.3 eV": 0.56, "0 to 1.5 eV": 0.43}, "shares_at_the_fermi_level_percent": {"Pt 5d": 50, "P 3p": 18, "Sr 4d": 10, "the rest": 22}, "states_at_the_fermi_level_per_eV_per_atom_of_its_element": {"Sr 4d": 0.31, "Pt 5d": 0.53, "P 3p": 0.56}}, "ground_state": {"method": "r²SCAN", "program": "our DFT code", "energy_above_hull_meV_per_atom": 9, "magnetic_order": "none"}, "notes_on_the_results": {"notes": ["Within 1.5 eV of the Fermi level the density of states, per eV and atom and averaged over about 0.1 eV, is highest (0.63) at the Fermi level. It stays above half of that from −0.23 to +1.08 eV. Within 1.5 eV of the Fermi level it is lowest (0.17) at −0.90 eV.", "The remaining notes are on the crystal's structure and ground state.", "The crystal lies 9 meV per atom above another structure of this formula, one from our own calculations in space group P4/nmm."]}, "run_times": {"this_property": ["Our DFT code, r²SCAN single point with density of states, 2 runs (5 atoms, 567 k-points, 3,072-point k-mesh for the density of states): 63 to 65 s each on 4 vCPUs (Intel Xeon).", "Of these, the runs added for the analysis of the shells (methods run: r²SCAN) used 4.2 vCPU-minutes.", "Of these, the runs added for the analysis of the Fermi level (methods run: r²SCAN) used 4.3 vCPU-minutes.", "A calculation may also rest on runs that weren't added for it."]}}